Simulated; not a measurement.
{"subject": "Diffusion of F in place of N, with one N vacancy, along the Σ3 (111)[1-10] symmetric tilt boundary of TiN (rock salt)", "series": ["Vacancies, alone or with a guest, diffusing along the Σ3 (111)[1-10] symmetric tilt boundary of TiN (rock salt), in which the moving element changes", "Diffusion of F in place of N, with one N vacancy, along grain boundaries of TiN (rock salt), in which the boundary changes"], "method": "Plane-wave PAW r²SCAN, at a cutoff of 570 eV, with no spin–orbit coupling, zero-point energy, tunnelling or entropy. The periodic cell has 180 sites and one defect, 9.0 Å from its images. Its size is fixed, as are the atoms at its second boundary, 12.3 Å away. The perfect crystal's cell has 128 sites, and meshes that are about as dense. A learned potential proposed the defect's forms and the hops between them, some of several atoms at once, within about 4.5 Å of the boundary. An optimiser of ours then relaxed on r²SCAN's forces the forms that might be lowest, and the forms and saddles of the lowest routes, aiming at 0.03 eV/Å, on 6 k-points and with a Gaussian smearing of 0.25 eV. Those runs had no spin. Hops in which atoms pass from site to site in a ring round the cell were left out. Each relaxed hop was traced from end to end, in steps that move no atom by more than about 1 Å, so a short one may have no points but its ends and its top. No frequencies were calculated. Each energy is a single point on 34 k-points, with a search for lower electronic states, extrapolated from a smearing of 0.15 eV. There the program solves a few k-points and interpolates to the rest, and the search's trials take a coarser mesh. The other methods are such single points on r²SCAN's deciding structures, on 34 k-points, scaled to their own volume of TiN: PBEsol (510 eV, lengths × 0.9931) and RPBE (510 eV, lengths × 1.01). Lengths, charges and moments are r²SCAN's. A route is a chain of hops that carries F on without end, at least partly along the named direction, and its migration barrier is its highest point over that defect's lowest form. A guest and its vacancy or extra atom travel together, within about half the cell's width, so routes on which they part are left out. Of the host's atoms only N was sent from site to site, so forms and routes with antisites weren't sought, though any that turned up count. They could raise or lower the barrier. Each migration barrier counts from the lowest state in its own cell, so where the boundary binds the mover it can have a higher one than the crystal and still carry more.", "known_errors": "In random cases without a gap, a second search, twice as hard and on another potential, changed the easiest direction's value by 0.03 eV on average (2% of the mean value), and by over 0.1 eV in 4 of 32, and the other direction's by 0.02 eV on average (1% of the mean value), and by over 0.1 eV in 3 of 32. In tests, mostly of metals' grain boundaries, a new search in a cell of about twice the area changed the easiest direction's value by 0.15 eV on average (8% of the mean value), and by over 0.1 eV in 7 of 12, and the other direction's by 0.13 eV on average (6% of the mean value), and by over 0.1 eV in 3 of 11. One ordered boundary or interface at 0 K isn't a real one, which is more disordered and has many routes.", "lab_check": "Too few measurements could be compared to pass or fail our migration barriers in conducting compounds. The mean error of r²SCAN was 1.56 eV for 3 loosely measured activation energies of guests in films of TiN (205% of their size, with all of ours too high). Such measurements disagree widely, and a film may have open gaps between its grains.", "clean_boundary": {"method": "r²SCAN", "crystal": "rock salt", "sigma": 3, "disorientation_deg": 60.0, "energy_J_m2": 0.437, "excess_volume_A": 0.09, "roomiest_hole_radius_A": 1.84, "roomiest_hole_radius_in_the_bulk_A": 1.83, "repeat_in_coincidence_cells": 1, "found_by": "A search of 1,149 trials on interatomic potentials, ranked by the learned PET-MAD, varied the grains' slide, the boundary's number of atoms and its repeat, at the crystal's composition. r²SCAN relaxed the lowest candidates, and this is the lowest of those that ended soundly, or the simplest that ties with it."}, "in_the_perfect_crystal": [{"defect": "F in place of N, with one N vacancy", "searched": {"PET-MAD": {"starts": 20, "forms": 8, "paths": 28}, "r²SCAN": {"forms": 6, "paths": 2}}, "forms": [{"form": "A", "F": {"neighbours_A": {"Ti": [2.3, 2.31, 2.31, 2.31, 2.31, 2.32]}, "next_atom_beyond_those_A": 2.97, "Voronoi_volume_A3": 11.7, "from_the_nearest_N_site_A": 0.0}, "emptiest_N_site_before_it_was_emptied": {"neighbours_A": {"Ti": [2.12, 2.12, 2.12, 2.12, 2.12, 2.12]}, "next_atom_beyond_those_A": 2.99, "Voronoi_volume_A3": 9.5}, "nearest_atom_to_that_site_now_A": 2.18, "F_to_that_A": 5.19, "over_the_lowest_form_eV": {"r²SCAN": 0.0}}, {"form": "B", "F": {"neighbours_A": {"Ti": [2.3, 2.3, 2.31, 2.31, 2.31, 2.31]}, "next_atom_beyond_those_A": 2.96, "Voronoi_volume_A3": 11.7, "from_the_nearest_N_site_A": 0.01}, "emptiest_N_site_before_it_was_emptied": {"neighbours_A": {"Ti": [2.12, 2.12, 2.12, 2.12, 2.12, 2.12]}, "next_atom_beyond_those_A": 2.99, "Voronoi_volume_A3": 9.5}, "nearest_atom_to_that_site_now_A": 2.18, "F_to_that_A": 6.69, "over_the_lowest_form_eV": {"r²SCAN": 0.02}}, {"form": "C", "F": {"neighbours_A": {"Ti": [2.3, 2.3, 2.3, 2.3, 2.31, 2.31]}, "next_atom_beyond_those_A": 2.97, "Voronoi_volume_A3": 11.7, "from_the_nearest_N_site_A": 0.0}, "emptiest_N_site_before_it_was_emptied": {"neighbours_A": {"Ti": [2.12, 2.12, 2.12, 2.12, 2.12, 2.12]}, "next_atom_beyond_those_A": 2.99, "Voronoi_volume_A3": 9.5}, "nearest_atom_to_that_site_now_A": 2.17, "F_to_that_A": 7.33, "over_the_lowest_form_eV": {"r²SCAN": 0.06}}, {"form": "D", "F": {"neighbours_A": {"Ti": [2.29, 2.3, 2.3, 2.3, 2.3, 2.3]}, "next_atom_beyond_those_A": 2.94, "Voronoi_volume_A3": 11.7, "from_the_nearest_N_site_A": 0.02, "Bader_charge_e": -0.91}, "emptiest_N_site_before_it_was_emptied": {"neighbours_A": {"Ti": [2.12, 2.12, 2.12, 2.12, 2.12, 2.12]}, "next_atom_beyond_those_A": 2.99, "Voronoi_volume_A3": 9.5}, "nearest_atom_to_that_site_now_A": 2.16, "F_to_that_A": 3.01, "over_the_lowest_form_eV": {"r²SCAN": 0.21}}, {"form": "E", "F": {"neighbours_A": {"Ti": [2.07, 2.12, 2.12, 2.48, 2.48, 2.62], "N": [2.32]}, "next_atom_beyond_those_A": 2.64, "Voronoi_volume_A3": 10.8, "from_the_nearest_N_site_A": 0.43, "Bader_charge_e": -0.87}, "emptiest_N_site_before_it_was_emptied": {"neighbours_A": {"Ti": [2.12, 2.12, 2.12, 2.12, 2.12, 2.12]}, "next_atom_beyond_those_A": 2.99, "Voronoi_volume_A3": 9.5}, "nearest_atom_to_that_site_now_A": 1.71, "F_to_that_A": 3.37, "host_atoms_well_off_their_sites": 1, "over_the_lowest_form_eV": {"r²SCAN": 2.78}}], "main_hops": [{"hop": 1, "between_forms": ["D", "D"], "atoms_that_move_A": [["F", 3.03]], "F_at_the_top": {"neighbours_A": {"Ti": [1.87, 1.87]}, "next_atom_beyond_those_A": 2.39, "Voronoi_volume_A3": 11.7, "Bader_charge_e": -0.87}, "top_over_its_two_ends_eV": {"r²SCAN": [1.84, 1.84]}, "top_over_the_lowest_form_eV": {"r²SCAN": 2.05}}, {"hop": 2, "between_forms": ["D", "E"], "atoms_that_move_A": [["N", 1.66]], "N_at_the_top": {"neighbours_A": {"Ti": [1.82, 1.9, 1.95, 2.33], "N": [2.4], "F": [2.41]}, "next_atom_beyond_those_A": 3.05, "Voronoi_volume_A3": 10.6, "Bader_charge_e": -1.65}, "top_over_its_two_ends_eV": {"r²SCAN": [2.72, 0.15]}, "top_over_the_lowest_form_eV": {"r²SCAN": 2.93}}], "lowest_route_in_any_direction": {"hops_in_a_repeat": 7, "repeat_A": 3.0, "highest_hop": 2, "migration_barrier_eV": {"r²SCAN": 2.93, "PBEsol": 2.91, "RPBE": 2.62}}}], "at_the_boundary": [{"defect": "F in place of N, with one N vacancy", "searched": {"PET-MAD": {"starts": 50, "forms": 27, "paths": 134}, "r²SCAN": {"forms": 7, "paths": 3}}, "forms": [{"form": "A", "F": {"height_A": 1.4, "neighbours_A": {"Ti": [2.24, 2.24, 2.24, 2.39, 2.39, 2.39], "N": [2.58]}, "next_atom_beyond_those_A": 2.87, "Voronoi_volume_A3": 11.5, "from_the_nearest_N_site_A": 0.1, "Bader_charge_e": -0.89}, "emptiest_N_site_before_it_was_emptied": {"height_A": 1.29, "neighbours_A": {"Ti": [2.1, 2.1, 2.1, 2.16, 2.16, 2.16]}, "next_atom_beyond_those_A": 2.59, "Voronoi_volume_A3": 9.5}, "nearest_atom_to_that_site_now_A": 2.16, "F_to_that_A": 5.84, "over_the_lowest_form_eV": {"r²SCAN": 0.0}}, {"form": "B", "F": {"height_A": 1.4, "neighbours_A": {"Ti": [2.24, 2.24, 2.24, 2.37, 2.37, 2.37], "N": [2.59]}, "next_atom_beyond_those_A": 2.85, "Voronoi_volume_A3": 11.4, "from_the_nearest_N_site_A": 0.11, "Bader_charge_e": -0.89}, "emptiest_N_site_before_it_was_emptied": {"height_A": 1.29, "neighbours_A": {"Ti": [2.1, 2.1, 2.1, 2.16, 2.16, 2.16]}, "next_atom_beyond_those_A": 2.59, "Voronoi_volume_A3": 9.5}, "nearest_atom_to_that_site_now_A": 2.16, "F_to_that_A": 5.18, "over_the_lowest_form_eV": {"r²SCAN": 0.06}}, {"form": "C", "F": {"height_A": 1.39, "neighbours_A": {"Ti": [2.22, 2.23, 2.23, 2.33, 2.37, 2.37], "N": [2.59]}, "next_atom_beyond_those_A": 2.85, "Voronoi_volume_A3": 11.4, "from_the_nearest_N_site_A": 0.1, "Bader_charge_e": -0.9}, "emptiest_N_site_before_it_was_emptied": {"height_A": 1.29, "neighbours_A": {"Ti": [2.1, 2.1, 2.1, 2.16, 2.16, 2.16]}, "next_atom_beyond_those_A": 2.59, "Voronoi_volume_A3": 9.5}, "nearest_atom_to_that_site_now_A": 2.14, "F_to_that_A": 3.03, "over_the_lowest_form_eV": {"r²SCAN": 0.35}}, {"form": "D", "F": {"height_A": 0.71, "neighbours_A": {"Ti": [1.93, 1.97, 2.11, 2.11], "N": [2.26]}, "next_atom_beyond_those_A": 2.53, "Voronoi_volume_A3": 11.2, "from_the_nearest_N_site_A": 1.7, "Bader_charge_e": -0.86}, "emptiest_N_site_before_it_was_emptied": {"height_A": 1.29, "neighbours_A": {"Ti": [2.1, 2.1, 2.1, 2.16, 2.16, 2.16]}, "next_atom_beyond_those_A": 2.59, "Voronoi_volume_A3": 9.5}, "nearest_atom_to_that_site_now_A": 1.7, "F_to_that_A": 1.7, "over_the_lowest_form_eV": {"r²SCAN": 1.37}}, {"form": "E", "F": {"height_A": 1.28, "neighbours_A": {"Ti": [2.01, 2.15, 2.15, 2.39, 2.39], "N": [2.32, 2.58]}, "next_atom_beyond_those_A": 2.63, "Voronoi_volume_A3": 10.4, "from_the_nearest_N_site_A": 0.43, "Bader_charge_e": -0.86}, "emptiest_N_site_before_it_was_emptied": {"height_A": 1.29, "neighbours_A": {"Ti": [2.1, 2.1, 2.1, 2.16, 2.16, 2.16]}, "next_atom_beyond_those_A": 2.59, "Voronoi_volume_A3": 9.5}, "nearest_atom_to_that_site_now_A": 1.68, "F_to_that_A": 3.37, "host_atoms_well_off_their_sites": 1, "over_the_lowest_form_eV": {"r²SCAN": 2.73}}], "main_hops": [{"hop": 1, "between_forms": ["C", "D"], "atoms_that_move_A": [["F", 1.77]], "F_at_the_top": {"height_A": 0.95, "neighbours_A": {"Ti": [1.93, 1.93, 2.13]}, "next_atom_beyond_those_A": 2.38, "Voronoi_volume_A3": 11.9, "Bader_charge_e": -0.88}, "top_over_its_two_ends_eV": {"r²SCAN": [1.18, 0.17]}, "top_over_the_lowest_form_eV": {"r²SCAN": 1.54}}, {"hop": 2, "between_forms": ["C", "E"], "atoms_that_move_A": [["N", 1.65]], "N_at_the_top": {"height_A": 1.47, "neighbours_A": {"Ti": [1.85, 1.9, 1.97, 2.3], "F": [2.42], "N": [2.43]}, "next_atom_beyond_those_A": 2.99, "Voronoi_volume_A3": 10.7, "Bader_charge_e": -1.65}, "top_over_its_two_ends_eV": {"r²SCAN": [2.52, 0.14]}, "top_over_the_lowest_form_eV": {"r²SCAN": 2.87}}], "lowest_route_along_[1-10]": {"hops_in_a_repeat": 6, "repeat_A": {"[1-10]": 1.5, "[11-2]": 2.59}, "highest_hop": 2, "migration_barrier_eV": {"r²SCAN": 2.87, "PBEsol": 2.94, "RPBE": 2.64}}, "lowest_route_along_[11-2]": {"hops_in_a_repeat": 6, "repeat_A": {"[1-10]": 1.5, "[11-2]": 2.59}, "highest_hop": 2, "migration_barrier_eV": {"r²SCAN": 2.87, "PBEsol": 2.94, "RPBE": 2.64}}}], "result": {"in the perfect crystal": {"migration_barrier_eV": {"r²SCAN": 2.93, "PBEsol": 2.91, "RPBE": 2.62}}, "along [1-10]": {"migration_barrier_eV": {"r²SCAN": 2.87, "PBEsol": 2.94, "RPBE": 2.64}}, "along [11-2]": {"migration_barrier_eV": {"r²SCAN": 2.87, "PBEsol": 2.94, "RPBE": 2.64}}, "segregation_energy_eV_negative_if_bound": {"r²SCAN": -0.38, "PBEsol": -0.29, "RPBE": -0.28}, "easiest_top_over_the_lowest_state_in_the_perfect_crystal_eV": {"r²SCAN": 2.49, "PBEsol": 2.65, "RPBE": 2.36}, "easiest_direction_less_the_perfect_crystal_eV": {"r²SCAN": -0.06, "PBEsol": 0.03, "RPBE": 0.02}, "agreement": "In r²SCAN the migration barrier is lower along the boundary. In PBEsol and RPBE the difference is within 0.05 eV of zero. They span 0.09 eV, or 150% of the largest.", "with_the_segregation_energy_counted": {"about": "That difference plus the segregation energy is the change in the activation energy of the flux that this defect carries, while it's dilute and in equilibrium with the perfect crystal. A strongly bound one soon fills its sites, and then gains less. Another defect may carry more.", "easiest_direction_less_the_perfect_crystal_eV": {"r²SCAN": -0.44, "PBEsol": -0.26, "RPBE": -0.26}, "agreement": "The methods agree on the sign. In r²SCAN, PBEsol and RPBE that flux has a lower activation energy along the boundary. They span 0.18 eV, or 41% of the largest."}, "log10_rates": {"about": "The common logarithm of (kT/h) exp(−E/kT), per second, with that migration barrier as E. The prefactor is assumed, and entropies and correlation are left out, so it may be off by a few powers of ten. It's for a defect that is already there.", "at_100_C": {"easiest direction": {"r²SCAN": -25.9, "PBEsol": -26.8, "RPBE": -22.8, "spread": 4.0}, "perfect crystal": {"r²SCAN": -26.7, "PBEsol": -26.4, "RPBE": -22.5, "spread": 4.2}}, "at_400_C": {"easiest direction": {"r²SCAN": -8.3, "PBEsol": -8.9, "RPBE": -6.6, "spread": 2.3}, "perfect crystal": {"r²SCAN": -8.8, "PBEsol": -8.6, "RPBE": -6.5, "spread": 2.3}}}}, "structures": {"of": "F in place of N, with one N vacancy, at the boundary, relaxed in r²SCAN", "cell_A": [[8.9778, 0.0, 0.0], [4.4889, 7.775, 0.0], [0.0, 0.0, 24.6156]], "boundary_at_z_A": 12.31, "symbols": "Ti Ti Ti Ti Ti Ti Ti Ti Ti N N N N N N N N N N N N N N N N N N Ti Ti Ti Ti Ti Ti Ti Ti Ti Ti Ti Ti Ti Ti Ti Ti Ti Ti Ti Ti Ti Ti Ti Ti Ti Ti Ti Ti Ti Ti Ti Ti Ti Ti Ti Ti Ti Ti Ti Ti Ti Ti Ti Ti Ti Ti Ti Ti Ti Ti Ti Ti Ti Ti Ti Ti Ti Ti Ti Ti Ti Ti Ti Ti Ti Ti Ti Ti Ti Ti Ti Ti Ti Ti Ti Ti Ti Ti Ti Ti Ti N N N N N N N N N N N N N N N N N N N N N N N N N N N N N N N N N N N N N N N N N N N N N N N N N N N N N N N N N N N N N N N N N N N N N N F", "lowest_form_A": [[3.74, 2.16, 0.0], [5.24, 4.75, 0.0], [6.73, 7.34, 0.0], [6.73, 2.16, 0.0], [8.23, 4.75, 0.0], [9.73, 7.34, 0.0], [9.73, 2.16, 0.0], [11.22, 4.75, 0.0], [12.72, 7.34, 0.0], [0.75, 0.43, 1.29], [0.75, 0.43, 23.32], [2.24, 3.02, 1.29], [2.24, 3.02, 23.32], [3.74, 5.62, 1.29], [3.74, 5.62, 23.32], [3.74, 0.43, 1.29], [3.74, 0.43, 23.32], [5.24, 3.02, 1.29], [5.24, 3.02, 23.32], [6.73, 5.62, 1.29], [6.73, 5.62, 23.32], [6.73, 0.43, 1.29], [6.73, 0.43, 23.32], [8.23, 3.02, 1.29], [8.23, 3.02, 23.32], [9.73, 5.62, 1.29], [9.73, 5.62, 23.32], [2.24, 1.3, 2.48], [0.74, 0.43, 4.93], [3.74, 2.16, 7.37], [2.11, 1.21, 9.71], [0.75, 0.43, 12.31], [2.25, 1.3, 14.77], [3.74, 2.16, 17.26], [0.75, 0.43, 19.68], [2.25, 1.3, 22.13], [3.74, 3.89, 2.48], [2.25, 3.02, 4.95], [5.25, 4.74, 7.34], [3.74, 4.04, 9.71], [2.14, 3.08, 12.42], [3.74, 3.88, 14.77], [5.25, 4.76, 17.25], [2.25, 3.02, 19.68], [3.74, 3.89, 22.13], [5.23, 6.48, 2.48], [3.74, 5.62, 4.93], [6.75, 7.34, 7.34], [5.25, 6.47, 9.84], [3.74, 5.61, 12.31], [5.26, 6.47, 14.79], [6.73, 7.33, 17.25], [3.74, 5.61, 19.68], [5.24, 6.48, 22.14], [5.24, 1.3, 2.48], [3.74, 0.44, 4.95], [6.73, 2.18, 7.34], [5.38, 1.21, 9.71], [3.74, 0.31, 12.42], [5.23, 1.3, 14.77], [6.74, 2.16, 17.25], [3.74, 0.44, 19.68], [5.24, 1.3, 22.13], [6.73, 3.89, 2.48], [5.23, 3.02, 4.95], [8.23, 4.75, 7.38], [6.73, 3.88, 9.87], [5.34, 3.08, 12.42], [6.7, 3.87, 14.85], [8.23, 4.75, 17.23], [5.23, 3.02, 19.68], [6.73, 3.89, 22.14], [8.23, 6.48, 2.48], [6.74, 5.61, 4.94], [9.71, 7.34, 7.34], [8.23, 6.48, 9.87], [6.69, 5.64, 12.27], [8.23, 6.51, 14.85], [9.73, 7.33, 17.25], [6.73, 5.62, 19.68], [8.23, 6.48, 22.14], [8.23, 1.29, 2.48], [6.74, 0.43, 4.93], [9.73, 2.18, 7.34], [8.23, 1.31, 9.84], [6.73, 0.43, 12.31], [8.23, 1.31, 14.79], [9.72, 2.16, 17.25], [6.73, 0.43, 19.68], [8.23, 1.3, 22.14], [9.73, 3.89, 2.48], [8.23, 3.03, 4.94], [11.21, 4.74, 7.34], [9.73, 3.89, 9.87], [8.23, 2.97, 12.27], [9.76, 3.87, 14.85], [11.21, 4.76, 17.25], [8.23, 3.02, 19.67], [9.73, 3.89, 22.14], [11.23, 6.48, 2.48], [9.72, 5.61, 4.94], [12.72, 7.34, 7.41], [11.21, 6.47, 9.84], [9.77, 5.64, 12.27], [11.2, 6.47, 14.79], [12.72, 7.34, 17.27], [9.73, 5.62, 19.68], [11.22, 6.48, 22.14], [3.74, 2.16, 3.7], [2.24, 1.29, 6.15], [0.73, 0.42, 8.58], [3.74, 2.16, 13.49], [0.75, 0.43, 16.01], [2.24, 1.29, 18.46], [3.74, 2.16, 20.92], [5.24, 4.75, 3.7], [3.74, 3.89, 6.15], [2.24, 3.02, 8.62], [5.21, 4.72, 11.02], [5.25, 4.76, 13.62], [2.25, 3.02, 16.02], [3.74, 3.89, 18.46], [5.24, 4.75, 20.92], [6.74, 7.34, 3.7], [5.23, 6.48, 6.15], [3.74, 5.64, 8.58], [6.74, 7.38, 11.02], [6.73, 7.32, 13.62], [3.74, 5.61, 16.01], [5.24, 6.48, 18.47], [6.73, 7.34, 20.92], [6.73, 2.16, 3.7], [5.24, 1.29, 6.15], [3.74, 0.43, 8.62], [6.7, 2.15, 11.02], [6.75, 2.16, 13.62], [3.74, 0.43, 16.02], [5.24, 1.29, 18.46], [6.74, 2.16, 20.92], [8.23, 4.75, 3.7], [6.74, 3.89, 6.15], [5.24, 3.02, 8.62], [8.23, 4.75, 11.12], [5.24, 3.02, 16.02], [6.74, 3.89, 18.47], [8.23, 4.75, 20.92], [9.72, 7.34, 3.7], [8.23, 6.47, 6.14], [6.74, 5.61, 8.61], [9.72, 7.38, 11.02], [9.73, 7.32, 13.62], [6.73, 5.62, 16.02], [8.23, 6.48, 18.47], [9.73, 7.34, 20.92], [9.72, 2.16, 3.7], [8.23, 1.29, 6.15], [6.75, 0.42, 8.58], [9.76, 2.15, 11.02], [9.71, 2.16, 13.62], [6.74, 0.43, 16.01], [8.23, 1.29, 18.47], [9.72, 2.16, 20.92], [11.22, 4.75, 3.7], [9.72, 3.89, 6.15], [8.23, 3.02, 8.61], [11.25, 4.72, 11.02], [11.21, 4.76, 13.62], [8.23, 3.02, 16.02], [9.72, 3.89, 18.47], [11.22, 4.75, 20.92], [12.72, 7.34, 3.7], [11.22, 6.48, 6.15], [9.72, 5.61, 8.61], [12.72, 7.34, 11.01], [12.72, 7.34, 13.61], [9.73, 5.62, 16.02], [11.22, 6.48, 18.47], [12.72, 7.34, 20.91], [3.74, 2.16, 10.91]], "top_of_the_easiest_route_A": [[3.74, 2.16, 0.0], [5.24, 4.75, 0.0], [6.73, 7.34, 0.0], [6.73, 2.16, 0.0], [8.23, 4.75, 0.0], [9.73, 7.34, 0.0], [9.73, 2.16, 0.0], [11.22, 4.75, 0.0], [12.72, 7.34, 0.0], [0.75, 0.43, 1.29], [0.75, 0.43, 23.32], [2.24, 3.02, 1.29], [2.24, 3.02, 23.32], [3.74, 5.62, 1.29], [3.74, 5.62, 23.32], [3.74, 0.43, 1.29], [3.74, 0.43, 23.32], [5.24, 3.02, 1.29], [5.24, 3.02, 23.32], [6.73, 5.62, 1.29], [6.73, 5.62, 23.32], [6.73, 0.43, 1.29], [6.73, 0.43, 23.32], [8.23, 3.02, 1.29], [8.23, 3.02, 23.32], [9.73, 5.62, 1.29], [9.73, 5.62, 23.32], [2.24, 1.29, 2.48], [0.76, 0.42, 4.93], [3.73, 2.15, 7.36], [2.09, 1.2, 9.69], [0.73, 0.43, 12.3], [2.25, 1.31, 14.79], [3.73, 2.16, 17.27], [0.74, 0.44, 19.68], [2.24, 1.3, 22.14], [3.74, 3.88, 2.48], [2.25, 3.02, 4.93], [5.24, 4.74, 7.34], [3.92, 3.92, 9.85], [2.16, 3.08, 12.4], [3.72, 3.91, 14.83], [5.23, 4.76, 17.28], [2.24, 3.03, 19.68], [3.74, 3.89, 22.14], [5.23, 6.48, 2.48], [3.74, 5.61, 4.92], [6.74, 7.32, 7.35], [5.24, 6.49, 9.8], [3.68, 5.64, 12.35], [5.22, 6.48, 14.78], [6.72, 7.35, 17.28], [3.74, 5.62, 19.68], [5.24, 6.48, 22.14], [5.24, 1.29, 2.48], [3.75, 0.43, 4.92], [6.73, 2.17, 7.34], [5.35, 1.26, 9.72], [3.73, 0.34, 12.41], [5.23, 1.3, 14.81], [6.73, 2.17, 17.27], [3.74, 0.44, 19.68], [5.24, 1.3, 22.14], [6.73, 3.88, 2.48], [5.24, 3.02, 4.94], [8.25, 4.74, 7.36], [6.83, 3.92, 9.74], [5.22, 3.09, 12.6], [6.74, 3.9, 14.8], [8.22, 4.76, 17.27], [5.23, 3.03, 19.69], [6.73, 3.89, 22.14], [8.23, 6.48, 2.49], [6.75, 5.61, 4.93], [9.73, 7.33, 7.35], [8.24, 6.5, 9.85], [6.79, 5.68, 12.38], [8.23, 6.48, 14.84], [9.72, 7.35, 17.27], [6.73, 5.62, 19.68], [8.23, 6.48, 22.14], [8.23, 1.29, 2.48], [6.74, 0.42, 4.92], [9.71, 2.16, 7.34], [8.29, 1.24, 9.78], [6.75, 0.37, 12.37], [8.2, 1.32, 14.8], [9.72, 2.16, 17.28], [6.73, 0.44, 19.68], [8.23, 1.3, 22.14], [9.73, 3.89, 2.48], [8.24, 3.02, 4.93], [11.24, 4.72, 7.38], [9.77, 3.87, 9.86], [8.28, 3.05, 12.36], [9.71, 3.91, 14.83], [11.21, 4.76, 17.27], [8.22, 3.03, 19.68], [9.73, 3.89, 22.14], [11.22, 6.48, 2.49], [9.73, 5.61, 4.93], [12.72, 7.33, 7.4], [11.24, 6.44, 9.86], [9.71, 5.62, 12.32], [11.2, 6.48, 14.81], [12.72, 7.35, 17.27], [9.72, 5.62, 19.69], [11.22, 6.48, 22.14], [3.74, 2.16, 3.69], [2.25, 1.29, 6.14], [0.71, 0.39, 8.55], [3.71, 2.15, 13.57], [0.74, 0.44, 16.03], [2.24, 1.3, 18.48], [3.74, 2.16, 20.92], [5.24, 4.75, 3.7], [3.74, 3.88, 6.15], [2.28, 3.02, 8.64], [5.24, 4.81, 13.58], [2.23, 3.03, 16.04], [3.74, 3.89, 18.48], [5.23, 4.76, 20.92], [6.74, 7.34, 3.7], [5.24, 6.47, 6.14], [3.76, 5.58, 8.62], [6.73, 7.35, 11.02], [6.72, 7.35, 13.64], [3.73, 5.63, 16.04], [5.23, 6.48, 18.48], [6.73, 7.35, 20.92], [6.74, 2.16, 3.7], [5.24, 1.28, 6.14], [3.76, 0.44, 8.62], [5.71, 2.85, 10.83], [6.75, 2.16, 13.55], [3.73, 0.44, 16.04], [5.23, 1.3, 18.48], [6.73, 2.16, 20.92], [8.23, 4.74, 3.7], [6.75, 3.89, 6.13], [5.24, 3.02, 8.45], [8.22, 4.75, 11.02], [8.23, 4.77, 13.64], [5.23, 3.03, 16.04], [6.73, 3.89, 18.48], [8.23, 4.76, 20.92], [9.73, 7.34, 3.7], [8.24, 6.47, 6.15], [6.75, 5.63, 8.58], [9.73, 7.39, 11.03], [9.7, 7.34, 13.64], [6.72, 5.63, 16.04], [8.22, 6.48, 18.48], [9.72, 7.35, 20.92], [9.73, 2.15, 3.7], [8.23, 1.28, 6.14], [6.75, 0.41, 8.59], [9.73, 2.14, 11.02], [9.71, 2.17, 13.63], [6.73, 0.44, 16.03], [8.22, 1.3, 18.47], [9.72, 2.16, 20.92], [11.22, 4.75, 3.7], [9.74, 3.88, 6.15], [8.25, 3.02, 8.59], [11.25, 4.72, 11.03], [11.19, 4.76, 13.64], [8.22, 3.03, 16.04], [9.72, 3.89, 18.48], [11.22, 4.75, 20.92], [12.72, 7.34, 3.7], [11.23, 6.46, 6.15], [9.74, 5.61, 8.62], [12.72, 7.33, 11.03], [12.71, 7.36, 13.63], [9.72, 5.62, 16.05], [11.22, 6.49, 18.48], [12.72, 7.35, 20.92], [3.45, 2.01, 10.98]]}, "run_times": ["search for forms and paths on the learned potential PET-MAD (179 atoms): 1,414 s on 16 vCPUs (AMD EPYC).", "force constants on the learned potential PET-MAD, from which DFT's optimiser starts, 5 runs (179 atoms): 66 to 173 s each on 8 vCPUs (AMD EPYC, Intel Xeon).", "r²SCAN relaxations of forms, paths and saddles in the DFT code, 5 runs (179 atoms): 14 to 71 s each on one H100.", "search for forms and paths on the learned potential PET-MAD, 7 runs (127 to 179 atoms): 2 to 509 s each on 8 vCPUs (AMD EPYC, Intel Xeon).", "r²SCAN single point, with a search for lower electronic states, in the DFT code, 16 runs (127 to 180 atoms): 31 to 55 s each on one H100.", "PBEsol stresses of the perfect crystal, for its lattice, in the DFT code (2 atoms): 5 s on 16 vCPUs (AMD EPYC).", "PBEsol single point, with a search for lower electronic states, in the DFT code, 5 runs (127 to 179 atoms): 20 to 31 s each on one H100.", "RPBE stresses of the perfect crystal, for its lattice, in the DFT code (2 atoms): 5 s on 16 vCPUs (AMD EPYC).", "RPBE single point, with a search for lower electronic states, in the DFT code, 5 runs (127 to 179 atoms): 20 to 32 s each on one H100.", "PBEsol single point, with a search for lower electronic states, in the DFT code, 2 runs (128 to 180 atoms): 163 to 419 s each on 16 vCPUs (AMD EPYC).", "RPBE single point, with a search for lower electronic states, in the DFT code, 2 runs (128 to 180 atoms): 169 to 379 s each on 16 vCPUs (AMD EPYC).", "r²SCAN relaxations of forms, paths and saddles in the DFT code, 7 runs (127 atoms): 361 to 945 s each on 8 vCPUs (AMD EPYC 9755)."]}